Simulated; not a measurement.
{"series": "The 180° wall on (010), with the tetragonal pattern reversed and the polar layers in register, which is locally Pbca, moving so that the threefold oxygens pass through the cations' plane, into the next tetrahedron along c, in bulk Hf₀.₅Zr₀.₅O₂ (ordered, in planes that alternate along c) that is strained across its polar axis", "what_changes": "the biaxial strain", "about": "These values are gathered from the members' own records, and the series may have further members that aren't given here. A pair of members is compared in the methods that have both. The methods disagree on it if two put it in opposite orders, each by more than any stated margin, and it's otherwise too close to tell if one is within that margin. Signs are counted likewise. A percentage is null where the mean size is within the margin. Agreement between methods doesn't show that they're right.", "quantities": [{"quantity": "the wall's energy, in mJ/m²", "methods_and_checks": ["Plane-wave PAW DFT at 0 K in the DFT code. r²SCAN+rVV10, r²SCAN and PBEsol each have their own structures, and the LDA and HSE06 are single points on the first's, scaled to their own lattices. No directly measured wall energy was found to check these against."], "members": [{"member": "−3%", "r²SCAN+rVV10": -90.6, "r²SCAN": -81.8, "PBEsol": -79.2, "LDA": -84.5, "HSE06": -75.4}, {"member": "−2%", "r²SCAN+rVV10": -69.7, "r²SCAN": -60.6, "PBEsol": -59.7, "LDA": -64.9, "HSE06": -54.0}, {"member": "−1%", "r²SCAN+rVV10": -50.1, "r²SCAN": -40.4, "PBEsol": -41.8, "LDA": -47.5, "HSE06": -33.9}, {"member": "0%", "r²SCAN+rVV10": -30.5, "r²SCAN": -19.2, "PBEsol": -24.1, "LDA": -32.0, "HSE06": -12.4}, {"member": "+1%", "r²SCAN+rVV10": -9.0, "r²SCAN": 5.1, "PBEsol": -5.0, "LDA": -16.6, "HSE06": 12.0}, {"member": "+2%", "r²SCAN+rVV10": 17.3, "r²SCAN": 36.0, "PBEsol": 18.3, "LDA": 0.2, "HSE06": 43.2}], "agreement": {"margin": 2.0, "all methods": {"on_each_member's_sign": {"agree": 4, "disagree": 1, "too_close_to_tell": 1}, "on_each_pair's_order": {"agree": 15, "disagree": 0}}, "r²SCAN against r²SCAN+rVV10": {"on_each_member's_sign": {"agree": 5, "disagree": 1}, "on_each_pair's_order": {"agree": 15, "disagree": 0}, "mean_difference": 12.0, "mean_absolute_difference_as_percent_of_the_mean_size": 26.8, "mean_absolute_difference_in_changes_between_members_as_percent_of_their_mean_size": 8.9}, "PBEsol against r²SCAN+rVV10": {"on_each_member's_sign": {"agree": 6, "disagree": 0}, "on_each_pair's_order": {"agree": 15, "disagree": 0}, "mean_difference": 6.85, "mean_absolute_difference_as_percent_of_the_mean_size": 15.4, "mean_absolute_difference_in_changes_between_members_as_percent_of_their_mean_size": 9.7}, "LDA against r²SCAN+rVV10": {"on_each_member's_sign": {"agree": 5, "disagree": 0, "too_close_to_tell": 1}, "on_each_pair's_order": {"agree": 15, "disagree": 0}, "mean_difference": -2.12, "mean_absolute_difference_as_percent_of_the_mean_size": 14.9, "mean_absolute_difference_in_changes_between_members_as_percent_of_their_mean_size": 21.2}, "HSE06 against r²SCAN+rVV10": {"on_each_member's_sign": {"agree": 5, "disagree": 1}, "on_each_pair's_order": {"agree": 15, "disagree": 0}, "mean_difference": 18.7, "mean_absolute_difference_as_percent_of_the_mean_size": 42.0, "mean_absolute_difference_in_changes_between_members_as_percent_of_their_mean_size": 9.6}}}, {"quantity": "the barrier to one step of the whole wall, in mJ/m²", "methods_and_checks": ["Plane-wave PAW DFT at 0 K in the DFT code. r²SCAN+rVV10, r²SCAN and PBEsol each have their own structures, and the LDA and HSE06 are single points on the first's, scaled to their own lattices. These barriers are for a periodic cell, and none has been checked against a measurement. In AlN eight defects' effects on one changed by 100% of their mean size, on average, in a cell of twice the area."], "members": [{"member": "−3%", "note": "In r²SCAN: The band passes a form that lies at least 43 meV below both its ends (13% of its height), which the values leave out. In PBEsol: The band passes a form that lies at least 35 meV below both its ends (11% of its height), which the values leave out. The barrier counts from the wall's own form, and a band can pass a monoclinic layer that lies lower than its images show.", "r²SCAN": 167.8, "PBEsol": 166.6, "LDA": 184.2, "HSE06": 192.2}, {"member": "−2%", "note": "In r²SCAN: The band passes a form that lies at least 25 meV below both its ends (7% of its height), which the values leave out. The barrier counts from the wall's own form, and a band can pass a monoclinic layer that lies lower than its images show.", "r²SCAN": 188.2, "PBEsol": 185.0, "LDA": 202.9, "HSE06": 212.5}, {"member": "−1%", "note": "The barrier counts from the wall's own form, and a band can pass a monoclinic layer that lies lower than its images show.", "PBEsol": 197.9, "LDA": 214.3, "HSE06": 229.9}, {"member": "0%", "note": "The barrier counts from the wall's own form, and a band can pass a monoclinic layer that lies lower than its images show.", "PBEsol": 209.3, "LDA": 223.4, "HSE06": 244.2}, {"member": "+1%", "note": "The barrier counts from the wall's own form, and a band can pass a monoclinic layer that lies lower than its images show.", "r²SCAN+rVV10": 221.1, "r²SCAN": 229.0, "LDA": 227.5, "HSE06": 257.2}, {"member": "+2%", "note": "The barrier counts from the wall's own form, and a band can pass a monoclinic layer that lies lower than its images show.", "r²SCAN+rVV10": 232.6, "r²SCAN": 245.8, "LDA": 230.3, "HSE06": 273.4}]}]}